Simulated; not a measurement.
{"formula": "Ca2Pd3O8", "space_group": "R-3m", "property": "infrared spectrum", "method": {"name": "r²SCAN, from the harmonic vibrations at Γ and the Born charges", "program": "dft", "known_error": "In our tests of r²SCAN on 200 measured infrared and Raman lines of 41 crystals, half of the frequencies were within 1.6% and nine in ten within 7%, soft ones worst, but no intensity was compared with a measurement."}, "notes": ["By symmetry, the optical modes are 4A1g + 5Eg, seen in Raman spectra alone; 5A2u + 7Eu, seen in infrared spectra alone; and 2A1u + A2g, seen in neither.", "Only a few kinds of bond are examined in naming a mode's motion, so it may also stretch others.", "The lines are at their harmonic, transverse frequencies. Stability away from Γ wasn't calculated. Intensities are areas, averaged over directions and for a mole of the formula as it's written. A relative one has the largest as 100, and is null where symmetry forbids the line. Brackets give the direction of the field that is absorbed. Only the main shares of the kinetic energy are given.", "The remaining notes are on the crystal's structure and ground state.", "In our tests on compounds of Rh, Ir, Pd, Pt or Au with oxygen or a halogen, the gap in r²SCAN was typically 30 to 50% narrower than HSE06's, which may itself be too wide."], "caution": "The crystal's structure or ground state is in some doubt; see the notes after the results.", "values": {"infrared_active_lines": 12, "strongest_line_cm-1": 503, "its_intensity_km_per_mol": 5340, "total_intensity_km_per_mol": 8456, "highest_polar_longitudinal_frequency_cm-1": 665, "lines": [{"frequency_cm-1": 166, "symmetry": "A1u", "relative_intensity": null, "raman_active": false, "kinetic_energy": "Pd 78%, O 22%"}, {"frequency_cm-1": 191, "symmetry": "Eu (⊥ c)", "relative_intensity": 2, "raman_active": false, "kinetic_energy": "Pd 50%, Ca 35%, O 15%"}, {"frequency_cm-1": 214, "symmetry": "A1g", "relative_intensity": null, "raman_active": true, "kinetic_energy": "Ca 94%"}, {"frequency_cm-1": 216, "symmetry": "Eu (⊥ c)", "relative_intensity": 0, "raman_active": false, "kinetic_energy": "Pd 56%, Ca 32%"}, {"frequency_cm-1": 253, "symmetry": "A2u (∥ c)", "relative_intensity": 11, "raman_active": false, "kinetic_energy": "Ca 78%, Pd 18%"}, {"frequency_cm-1": 256, "symmetry": "Eg", "relative_intensity": null, "raman_active": true, "kinetic_energy": "Ca 92%"}, {"frequency_cm-1": 287, "symmetry": "Eg", "relative_intensity": null, "raman_active": true, "kinetic_energy": "O 95%"}, {"frequency_cm-1": 305, "symmetry": "Eu (⊥ c)", "relative_intensity": 4, "raman_active": false, "kinetic_energy": "Pd 84%"}, {"frequency_cm-1": 355, "symmetry": "A2u (∥ c)", "relative_intensity": 2, "raman_active": false, "kinetic_energy": "Pd 72%, O 21%"}, {"frequency_cm-1": 392, "symmetry": "Eu (⊥ c)", "relative_intensity": 1, "raman_active": false, "kinetic_energy": "O 90%"}, {"frequency_cm-1": 414, "symmetry": "A1g", "relative_intensity": null, "raman_active": true, "kinetic_energy": "O 96%"}, {"frequency_cm-1": 450, "symmetry": "A1g", "relative_intensity": null, "raman_active": true, "kinetic_energy": "O 99%", "motion": "stretches Pd–O"}, {"frequency_cm-1": 450, "symmetry": "A2u (∥ c)", "relative_intensity": 3, "raman_active": false, "kinetic_energy": "O 74%, Pd 26%"}, {"frequency_cm-1": 479, "symmetry": "A1u", "relative_intensity": null, "raman_active": false, "kinetic_energy": "O 78%, Pd 22%", "motion": "stretches Pd–O"}, {"frequency_cm-1": 480, "symmetry": "Eg", "relative_intensity": null, "raman_active": true, "kinetic_energy": "O 100%", "motion": "stretches Pd–O"}, {"frequency_cm-1": 487, "symmetry": "Eu (⊥ c)", "relative_intensity": 4, "raman_active": false, "kinetic_energy": "O 89%", "motion": "stretches Pd–O"}, {"frequency_cm-1": 502, "symmetry": "A2g", "relative_intensity": null, "raman_active": false, "kinetic_energy": "O 100%", "motion": "stretches Pd–O"}, {"frequency_cm-1": 503, "symmetry": "Eu (⊥ c)", "relative_intensity": 100, "raman_active": false, "kinetic_energy": "O 80%, Pd 20%", "motion": "stretches Pd–O"}, {"frequency_cm-1": 522, "symmetry": "Eg", "relative_intensity": null, "raman_active": true, "kinetic_energy": "O 100%", "motion": "stretches Pd–O"}, {"frequency_cm-1": 564, "symmetry": "A2u (∥ c)", "relative_intensity": 1, "raman_active": false, "kinetic_energy": "O 94%", "motion": "stretches Pd–O"}, {"frequency_cm-1": 573, "symmetry": "Eg", "relative_intensity": null, "raman_active": true, "kinetic_energy": "O 98%", "motion": "stretches Pd–O"}, {"frequency_cm-1": 588, "symmetry": "Eu (⊥ c)", "relative_intensity": 14, "raman_active": false, "kinetic_energy": "O 84%", "motion": "stretches Pd–O"}, {"frequency_cm-1": 603, "symmetry": "A2u (∥ c)", "relative_intensity": 16, "raman_active": false, "kinetic_energy": "O 83%, Pd 17%", "motion": "stretches Pd–O"}, {"frequency_cm-1": 615, "symmetry": "A1g", "relative_intensity": null, "raman_active": true, "kinetic_energy": "O 99%", "motion": "stretches Pd–O"}]}, "structure": {"cell": {"a": 6.118, "c": 15.475}, "sites": [["Ca", "6c", 0, 0, 0.3531], ["Pd", "9d", 0.5, 0, 0.5], ["O", "6c", 0, 0, 0.103], ["O", "18h", 0.1499, 0.8501, 0.2375]], "relaxed_in": "r²SCAN", "starting_structure": "a guess, made by putting other elements into another crystal's structure, and relaxing or resizing it with learned potentials"}, "ground_state": {"method": "r²SCAN", "program": "dft", "energy_above_hull_meV_per_atom": 0, "magnetic_order": "none"}, "notes_on_the_results": {"notes": ["The Born charges, as means over directions and each element's atoms, are 2.57 for Ca, 3.25 for Pd and −1.86 for O. A line's dipole needn't follow from the mean Born charges, since their principal values run from 2.07 to 3.59 for Ca, from 0.94 to 5.96 for Pd and from −2.84 to −0.45 for O.", "The remaining notes are on the crystal's structure and ground state.", "Learned potentials relaxed some other structures of this formula and put them higher, and DFT didn't calculate them, so one may still be lower."]}, "run_times": {"this_property": ["r²SCAN DFPT Γ-point phonons, permittivity and Born charges with their ground state (13 atoms, 5×5×5 k-mesh, further k-points of its own for the field's response): 39 s on 16 vCPUs (Intel Xeon)."]}}